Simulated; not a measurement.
{"formula": "Ta9O21(AsO4)", "space_group": "I-4", "property": "orbital make-up of the electronic states", "method": {"name": "r²SCAN, with Löwdin's projections of the states", "program": "our DFT code", "known_error": "In our tests on 61 crystals, our DFT code and VASP agreed within 0.05 eV on a centre and 1 point on a share nine times in ten, but another choice of orbitals often changes a share by 10 to 60% of itself, and typically moves a centre by 0.1 eV, or by 0.3 for an early metal's d and 0.7 for a metal's p."}, "notes": ["Our DFT code projects the states on free atoms' orbitals, made orthogonal by Löwdin's method, and our own script averages over energy, so counts and shares are approximate.", "A shell's centre is the mean energy of the middle 80% of its filled states, over all its element's atoms, and its marks are the means around their 10% and 90% points. Its count includes its share of the bonds, so a formally empty shell has one too.", "What a shell has below the lowest energy that is counted, as in the 2s bands of N, O and F, is left out, so its count can be short.", "Energies are from the valence-band top, and states are counted down to −12 eV, or −17 for As 4s. A shell may have gaps between its marks, so its centre is a mean and needn't be a level. Weight in a distant band can pull a mark far out, and the centre too.", "The shares of the highest filled and the lowest empty state are means over any states that are degenerate with them. Those within 0.3 eV can differ, since a flatter band nearby can outweigh that state.", "The rest of the states lies in shells that aren't named, such as most elements' outer s, or in no orbital, as between the atoms. Most metals' empty p shells aren't projected on, so their neighbours' counts and shares take in part of that weight.", "These states are calculated without spin–orbit coupling, which would split Ta 5d.", "The remaining notes are on the crystal's structure and ground state.", "In a wide-gap oxide of Ti, V, Nb, Ta, Mo or W, the gap in r²SCAN is typically 0 to 15% below the measured edge of absorption, by our tests."], "values": {"filled_shells": {"Ta 5d": {"electrons_per_atom": 2.3, "centre_eV": -3.76, "lower_mark_eV": -5.5, "upper_mark_eV": -1.8}, "As 4s": {"electrons_per_atom": 0.5, "centre_eV": -8.73, "lower_mark_eV": -8.8, "upper_mark_eV": -7.7}, "As 4p": {"electrons_per_atom": 1.1, "centre_eV": -4.98, "lower_mark_eV": -5.8, "upper_mark_eV": -2.3}, "O 2p": {"electrons_per_atom": 4.9, "centre_eV": -2.48, "lower_mark_eV": -5.2, "upper_mark_eV": -0.5}}, "shares_within_0.3_eV_of_the_valence_band_top_percent": {"O 2p": 99, "Ta 5d": 1, "the rest": 1}, "shares_within_0.3_eV_of_the_conduction_band_bottom_percent": {"Ta 5d": 93, "O 2p": 5, "As 4s": 1, "the rest": 1}, "shares_of_the_highest_filled_state_percent": {"O 2p": 99, "the rest": 1}, "shares_of_the_lowest_empty_state_percent": {"Ta 5d": 93, "O 2p": 3, "As 4s": 1, "the rest": 2}}, "structure": {"cell": {"a": 15.696, "c": 3.829}, "sites": [["Ta", "2a", 0, 0, 0], ["Ta", "8g", 0.1043, 0.22, 0.9957], ["Ta", "8g", 0.1174, 0.6752, 0.9991], ["As", "2c", 0, 0.5, 0.25], ["O", "2b", 0, 0, 0.5], ["O", "8g", 0.0106, 0.7205, 0.9954], ["O", "8g", 0.052, 0.1159, 0.9986], ["O", "8g", 0.0536, 0.427, 0.4857], ["O", "8g", 0.1133, 0.2524, 0.4947], ["O", "8g", 0.1468, 0.6579, 0.5061], ["O", "8g", 0.1758, 0.7825, 0.0113]], "relaxed_in": "r²SCAN", "starting_structure": "a guess, made by putting other elements into another crystal's structure, and relaxing or resizing it with learned potentials"}, "ground_state": {"method": "r²SCAN", "program": "our DFT code", "energy_above_hull_meV_per_atom": 0, "magnetic_order": "none"}, "run_times": {"this_property": ["Our DFT code, r²SCAN single point with density of states (35 atoms, 7×7×7 k-mesh, 15×15×15 k-mesh for the density of states): 8.8 min on 16 vCPUs (AMD EPYC)."]}}